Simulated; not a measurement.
{"formula": "Ba2ZnSi2S7", "space_group": "C2/c", "property": "Bader charges", "method": {"name": "r²SCAN+rVV10, with Bader's analysis of the density", "program": "our DFT code", "known_error": "In our tests on over 100 crystals, our DFT code's and VASP's mean charges of an element differed by 0.01 e in the median, and by about 0.3 e at most, in perchlorates, where our DFT code's match a calculation with all the electrons."}, "notes": ["Sites are numbered by element in the order of the structure's list, and are given only where an element's atoms differ by 0.05 e or more.", "A Bader charge is not an oxidation state: in a salt it's usually smaller, and in an alloy it also counts how the atoms share the space.", "Our own script averages the atoms' charges, and gives any maximum of the density on a bond between two like atoms of a non-metal or metalloid to those atoms.", "The remaining notes are on the crystal's structure and ground state.", "The gap in r²SCAN+rVV10 is typically 20 to 30% too narrow, by our tests."], "values": {"mean_charges_e": {"Ba": 1.55, "Zn": 0.98, "Si": 2.69, "S": -1.35}, "charges_of_unlike_sites_e": {"S1": -1.42, "S2": -1.29, "S3": -1.42, "S4": -1.31}, "mean_basin_volumes_Å3": {"Ba": 27.8, "Zn": 12.7, "Si": 6.0, "S": 31.4}}, "structure": {"cell": {"a": 10.141, "b": 12.705, "c": 10.111, "beta": 112.51}, "sites": [["Ba", "8f", 0.2281, 0.0471, 0.4706], ["Zn", "4e", 0, 0.744, 0.25], ["Si", "8f", 0.1163, 0.2892, 0.1341], ["S", "4e", 0, 0.369, 0.25], ["S", "8f", 0.0241, 0.3694, 0.9356], ["S", "8f", 0.107, 0.1264, 0.1351], ["S", "8f", 0.1795, 0.143, 0.751]], "relaxed_in": "r²SCAN+rVV10", "starting_structure": "a guess, made by putting other elements into another crystal's structure, and relaxing or resizing it with learned potentials"}, "ground_state": {"method": "r²SCAN+rVV10", "program": "our DFT code", "energy_above_hull_meV_per_atom": 12, "magnetic_order": "none"}, "run_times": {"this_property": ["Our DFT code, r²SCAN+rVV10 single point with Bader charges (24 atoms, 84 k-points): 33 s on 16 vCPUs (AMD EPYC)."]}}